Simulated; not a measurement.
{"material": "P-4m2 InGaP₂(100) [zincblende (110)] on R-3c AlF₃(10-14)", "family": "junctions of semiconductors and insulators", "design": {"substrate": "AlF3", "film": "InGaP2", "fit": 1}, "method": "One abrupt interface between two stoichiometric slabs in vacuum, at 0 K, with the film strained to the substrate. Indices are on the axes of each space group's standard setting. Each crystal was relaxed beforehand in r²SCAN+rVV10 in VASP. The learned potential PET-MAD ranked its faces and endings, and with D3 chose the arrangement, and but for magnetic metals and some other magnets set the film's thinning and inner displacements and each slab's far face, which DFT holds as they are. r²SCAN+rVV10 in our DFT code (PAW, 480 eV, dipole correction) relaxed up to 6 Å on each side of the interface, and the same atoms of each slab alone, for up to three pairs of endings. The values are those of the pair with the highest work of separation less the cost of its two cuts, which is the potential's less what the bare slabs gain in DFT. Band edges are those of the unstrained bulk crystals in HSE06, plus any spin–orbit shift from r²SCAN in VASP, lined up by the atoms' potentials in each slab's middle, and followed to the interface along any field there.", "check_against_measurements": {"summary": "The valence offsets were compared with published measurements on 103 pairs, whatever face was measured, and the conduction offsets on 40, many of them derived from measured gaps. They were 0.91 and 0.93 eV off (root mean square). Half of the valence offsets were within 0.38 eV, but 19 missed by over 1 eV, and the worst by 3.9 eV. Sorted afterwards, those with a face that is said to be made neutral by a partly filled plane, or with a warning of a field, did no better than predicting no change, and those with a gap of over 6 eV were about 1.2 eV off. The work and the dipole are unchecked. About a fifth of the library was added after this comparison: most of its magnets, ordered alloys and semimetals, every crystal of over 24 atoms, and those with Pr, Nd or a noble gas.", "properties": {"valence offset": {"bar": "missed, with a mean error in a change of 0.92 eV, against a bar of 0.35 and 1.76 for predicting no change", "least_change_taken_as_resolved": "0.95 eV"}, "conduction offset": {"bar": "missed, with a mean error in a change of 0.70 eV, against a bar of 0.35 and 1.42 for predicting no change", "least_change_taken_as_resolved": "0.95 eV"}}}, "known_limit": "Our DFT code often warns that a k-mesh, which is shifted off Γ, lacks the crystal's symmetry. For 107 bulk crystals with that warning, the HSE06 gaps were within 0.1 eV of VASP's. Its effect on the slabs is untested.", "warnings": ["Under this face, InGaP₂'s ordered cell has planes with unlike shares of In and Ga, where a random alloy's are alike. So its bare levels and the values belong to this ordering and ending, and needn't be the alloy's.", "InGaP₂ is a small ordered cell, which stands for a crystal whose mixed atoms are usually disordered. Its gap and band edges may differ from a random one's by a few tenths of an eV.", "Nothing tests how far the two crystals would react in time, or whether this interface could be grown. Other faces, endings or oxygen contents can give very different values."], "caution": "Some of these results are doubtful; see the notes after them.", "substrate": {"formula": "AlF3", "space_group": "R-3c", "lattice_lengths_A": [4.795, 4.795, 12.48], "face": "(10-14)", "cells_in_the_ending": 1, "outer_planes_before_relaxing": "F₂, Al₂F₂ at 1.0 Å, F₂ at 2.0 Å, F₂ at 2.5 Å", "on_the_relaxed_bare_face": "each element's outermost atom lies at a depth of 0.0 Å for F and 1.5 Å for Al", "hse06_gap_eV": 10.75, "r2scan_rvv10_gap_without_spin_orbit_coupling_eV": 9.22, "spin_orbit_coupling_included": false, "bare_ionisation_energy_eV": 13.99, "bare_electron_affinity_eV": 3.24}, "film": {"formula": "InGaP2", "space_group": "P-4m2", "lattice_lengths_A": [3.985, 3.985, 5.709], "face": "(100)", "cells_in_the_ending": 1, "outer_planes_before_relaxing": "GaP, InP at 2.0 Å", "on_the_relaxed_bare_face": "each element's outermost atom lies at a depth of 0.0 Å for P, 0.7 Å for Ga and 2.2 Å for In", "note": "The lattice lengths are the unstrained crystal's, and the bare levels the strained film's.", "hse06_gap_eV": 1.78, "r2scan_rvv10_gap_without_spin_orbit_coupling_eV": 1.39, "spin_orbit_coupling_included": true, "bare_ionisation_energy_eV": 5.72, "bare_electron_affinity_eV": 3.94}, "fit": "3 cells of InGaP₂(100) on 2 of AlF₃(10-14), with [011] along [20-2-1], in 66.4 Å² and 200 atoms; the film is strained by −0.3% and −2.4% in the plane and +1.1% along its normal", "values": {"valence_offset_eV": 6.53, "conduction_offset_eV": -2.44, "work_of_separation_J_per_m2": 0.68, "shortest_distance_across_A": 1.99, "interface_dipole_eV": -1.74, "alignment": "straddling (type I), with the lower conduction edge in InGaP₂ and the higher valence edge in InGaP₂"}, "standard_errors": {}, "definitions": {"valence_offset_eV": "The film's valence edge less the substrate's.", "conduction_offset_eV": "The film's conduction edge less the substrate's.", "work_of_separation_J_per_m2": "The energy to part the interface into two relaxed slabs, with the film still strained.", "shortest_distance_across_A": "The shortest distance between an atom of the substrate and one of the film.", "interface_dipole_eV": "How far joining raises the film's levels against the substrate's, from where a common vacuum level puts them."}, "search": ["the learned potential PET-MAD, with D3's dispersion, relaxed 128 placings of 6 pairs of endings, and has a work of separation of 0.67 J/m² for this one", "AlF₃ ends, before relaxing and in one cell of its face, in F₂, Al₂F₂ at 1.0 Å, F₂ at 2.0 Å, F₂ at 2.5 Å", "InGaP₂ ends, before relaxing and in one cell of its face, in GaP, InP at 2.0 Å", "InGaP₂'s indices are on its ordered cell's axes, and its (100) is the (110) face of its parent zincblende"], "other_endings": ["in the same DFT with AlF₃ ending in F, F at 0.5 Å, Al₂F₂ at 1.5 Å, F₂ at 2.5 Å (the cut goes through a plane of F₂, and leaves it partly filled, with F), which ranks 0.02 J/m² behind: valence offset +6.70 eV, conduction offset −2.27 eV, dipole −1.66 eV and work of separation 0.67 J/m², with a bare ionisation energy of 14.08 eV for AlF₃ and Ga–F nearest across (its joined cell's furthest atom, of F, moved 2.69 Å; less sure, for a rearranged joined cell and a rearranged bare slab)", "in the same DFT with InGaP₂ ending in InP, GaP at 2.0 Å, which ranks 0.06 J/m² behind: valence offset +7.05 eV, conduction offset −1.92 eV, dipole −1.58 eV and work of separation 0.61 J/m², with a bare ionisation energy of 5.36 eV for InGaP₂ and In–F nearest across (its joined cell's furthest atom, of F, moved 1.68 Å; less sure, for a rearranged joined cell)"], "bonding": "shortest distance across 1.99 Å (Ga–F, the film's atom first); contacts within 1.17 times their covalent radii and 0.7 Å of both atoms' shortest: Ga–F 3.0 per nm² at 1.99–2.07 Å, P–Al 3.0 per nm² at 2.52–2.58 Å", "structure": {"cell_A": [[0.0, 6.925, 0.0], [-9.59, 0.0, 0.0], [0.0, 0.0, 57.6]], "symbols": "F F Al Al F F F F F F Al Al F F F F F F Al Al F F F F F F Al Al F F F F F F Al Al F F F F F F Al Al F F F F F F Al Al F F F F F F Al Al F F F F F F Al Al F F F F F F Al Al F F F F F F Al Al F F F F F F Al Al F F F F F F Al Al F F F F F F Al Al F F F F F F Al Al F F F F F F Al Al F F F F In P Ga P In P Ga P In P Ga P In P Ga P In P Ga P In P Ga P In P Ga P In P Ga P In P Ga P In P Ga P In P Ga P In P Ga P In P Ga P In P Ga P In P Ga P In P Ga P In P Ga P In P Ga P", "substrate_atoms": 128, "positions_from_the_learned_potential_A": [[-1.68, 4.71, 6.9], [-3.16, 1.26, 6.92], [-2.44, 1.04, 8.39], [-2.36, 4.5, 8.38], [-1.9, 2.76, 8.49], [-2.89, 6.22, 8.49], [-3.87, 4.08, 9.25], [-0.92, 0.62, 9.25], [-3.39, 1.33, 9.86], [-1.4, 4.8, 9.85], [-9.57, 4.33, 10.81], [-0.02, 0.87, 10.81], [-4.29, 6.07, 10.83], [-0.5, 2.61, 10.84], [-1.47, 0.45, 11.78], [-3.32, 3.91, 11.78], [-0.93, 4.59, 12.33], [-3.86, 1.13, 12.33], [-2.4, 0.71, 13.31], [-2.4, 4.18, 13.31], [-1.91, 2.44, 13.31], [-2.88, 5.91, 13.31], [-3.84, 3.77, 14.3], [-0.96, 0.31, 14.3], [-3.35, 0.98, 14.81], [-1.44, 4.44, 14.81], [0.0, 4.03, 15.8], [-0.0, 0.57, 15.8], [-4.31, 5.76, 15.8], [-0.48, 2.3, 15.8], [-1.44, 0.16, 16.8], [-3.35, 3.63, 16.8], [-0.96, 4.3, 17.3], [-3.84, 0.83, 17.3], [-2.4, 0.43, 18.3], [-2.4, 3.89, 18.3], [-1.91, 2.16, 18.3], [-2.88, 5.62, 18.3], [-3.84, 3.48, 19.29], [-0.96, 0.02, 19.29], [-3.35, 0.69, 19.8], [-1.44, 4.15, 19.8], [0.0, 3.75, 20.79], [-0.0, 0.29, 20.79], [-4.31, 5.48, 20.79], [-0.48, 2.02, 20.79], [-1.47, 6.79, 21.73], [-3.34, 3.34, 21.77], [-0.94, 4.03, 22.32], [-3.85, 0.55, 22.32], [-2.36, 0.14, 23.25], [-2.41, 3.61, 23.25], [-1.89, 1.87, 23.24], [-2.89, 5.35, 23.3], [-3.86, 3.29, 24.26], [-0.88, 6.58, 24.14], [-3.25, 0.51, 24.8], [-1.46, 3.75, 24.8], [-0.05, 3.26, 25.67], [-4.72, 0.2, 25.7], [-4.37, 5.42, 25.74], [-0.51, 1.53, 25.76], [-1.57, 6.09, 26.51], [-3.18, 3.64, 26.69], [-6.47, 4.71, 6.9], [-7.95, 1.26, 6.92], [-7.24, 1.04, 8.39], [-7.15, 4.5, 8.38], [-6.69, 2.76, 8.49], [-7.68, 6.22, 8.49], [-8.67, 4.08, 9.25], [-5.72, 0.62, 9.25], [-8.19, 1.33, 9.86], [-6.2, 4.8, 9.85], [-4.77, 4.33, 10.81], [-4.82, 0.87, 10.81], [-9.09, 6.07, 10.83], [-5.3, 2.61, 10.84], [-6.27, 0.45, 11.78], [-8.12, 3.91, 11.78], [-5.73, 4.59, 12.33], [-8.66, 1.13, 12.33], [-7.19, 0.71, 13.31], [-7.19, 4.18, 13.31], [-6.71, 2.44, 13.31], [-7.68, 5.91, 13.31], [-8.63, 3.77, 14.3], [-5.75, 0.31, 14.3], [-8.15, 0.98, 14.81], [-6.24, 4.44, 14.81], [-4.8, 4.03, 15.8], [-4.8, 0.57, 15.8], [-9.11, 5.76, 15.8], [-5.28, 2.3, 15.8], [-6.24, 0.16, 16.8], [-8.15, 3.63, 16.8], [-5.75, 4.3, 17.3], [-8.63, 0.83, 17.3], [-7.19, 0.43, 18.3], [-7.19, 3.89, 18.3], [-6.71, 2.16, 18.3], [-7.68, 5.62, 18.3], [-8.63, 3.48, 19.29], [-5.75, 0.02, 19.29], [-8.15, 0.69, 19.8], [-6.24, 4.15, 19.8], [-4.8, 3.75, 20.79], [-4.8, 0.29, 20.79], [-9.11, 5.48, 20.79], [-5.28, 2.02, 20.79], [-6.24, 6.79, 21.84], [-8.15, 3.33, 21.83], [-5.73, 4.0, 22.32], [-8.66, 0.55, 22.33], [-7.24, 0.13, 23.32], [-7.16, 3.58, 23.3], [-6.68, 1.86, 23.32], [-7.67, 5.3, 23.32], [-8.55, 2.98, 24.33], [-5.79, 6.77, 24.37], [-8.16, 0.26, 24.9], [-6.24, 3.91, 24.86], [-4.72, 3.67, 25.81], [-0.12, 6.62, 25.79], [-9.03, 4.93, 25.65], [-5.07, 1.92, 25.84], [-5.57, 0.07, 27.21], [-9.35, 3.15, 27.38], [-6.73, 2.44, 50.13], [-5.93, 0.17, 50.7], [-6.52, 6.23, 48.56], [-5.68, 4.01, 48.52], [-6.51, 2.76, 46.47], [-5.82, 0.33, 46.51], [-6.52, 6.24, 44.49], [-5.67, 4.03, 44.49], [-6.51, 2.78, 42.47], [-5.81, 0.37, 42.47], [-6.52, 6.24, 40.46], [-5.67, 4.03, 40.46], [-6.51, 2.78, 38.44], [-5.81, 0.37, 38.44], [-6.52, 6.24, 36.43], [-5.67, 4.03, 36.43], [-6.51, 2.78, 34.42], [-5.81, 0.37, 34.42], [-6.56, 6.2, 32.45], [-5.68, 3.99, 32.35], [-6.54, 2.72, 30.28], [-5.78, 0.34, 30.52], [-6.55, 6.09, 28.67], [-5.75, 3.94, 28.19], [-0.34, 4.75, 50.13], [-9.13, 2.48, 50.7], [-0.13, 1.62, 48.56], [-8.88, 6.32, 48.52], [-0.12, 5.07, 46.47], [-9.01, 2.64, 46.51], [-0.12, 1.62, 44.49], [-8.87, 6.33, 44.49], [-0.12, 5.09, 42.47], [-9.0, 2.67, 42.47], [-0.12, 1.62, 40.46], [-8.87, 6.33, 40.46], [-0.12, 5.09, 38.44], [-9.0, 2.67, 38.44], [-0.12, 1.62, 36.43], [-8.87, 6.33, 36.43], [-0.12, 5.09, 34.42], [-9.0, 2.67, 34.42], [-0.13, 1.64, 32.45], [-8.91, 6.34, 32.35], [-0.1, 5.22, 30.16], [-9.01, 2.81, 30.54], [-0.32, 1.65, 28.77], [-8.78, 6.59, 28.17], [-3.53, 0.13, 50.13], [-2.74, 4.79, 50.7], [-3.33, 3.92, 48.56], [-2.48, 1.7, 48.52], [-3.31, 0.45, 46.47], [-2.62, 4.95, 46.51], [-3.32, 3.93, 44.49], [-2.47, 1.72, 44.49], [-3.31, 0.47, 42.47], [-2.61, 4.98, 42.47], [-3.32, 3.93, 40.46], [-2.47, 1.72, 40.46], [-3.31, 0.47, 38.44], [-2.61, 4.98, 38.44], [-3.32, 3.93, 36.43], [-2.47, 1.72, 36.43], [-3.31, 0.47, 34.42], [-2.61, 4.98, 34.42], [-3.31, 3.9, 32.42], [-2.48, 1.69, 32.42], [-3.29, 0.38, 30.42], [-2.58, 4.92, 30.41], [-3.48, 3.54, 28.72], [-2.58, 1.45, 28.31]], "relaxed_positions_A": [[-1.68, 4.71, 6.9], [-3.16, 1.26, 6.92], [-2.44, 1.04, 8.39], [-2.36, 4.5, 8.38], [-1.9, 2.76, 8.49], [-2.89, 6.22, 8.49], [-3.87, 4.08, 9.25], [-0.92, 0.62, 9.25], [-3.39, 1.33, 9.86], [-1.4, 4.8, 9.85], [-9.57, 4.33, 10.81], [-0.02, 0.87, 10.81], [-4.29, 6.07, 10.83], [-0.5, 2.61, 10.84], [-1.47, 0.45, 11.78], [-3.32, 3.91, 11.78], [-0.93, 4.59, 12.33], [-3.86, 1.13, 12.33], [-2.4, 0.71, 13.31], [-2.4, 4.18, 13.31], [-1.91, 2.44, 13.31], [-2.88, 5.91, 13.31], [-3.84, 3.77, 14.3], [-0.96, 0.31, 14.3], [-3.35, 0.98, 14.81], [-1.44, 4.44, 14.81], [0.0, 4.03, 15.8], [0.0, 0.57, 15.8], [-4.31, 5.76, 15.8], [-0.48, 2.3, 15.8], [-1.44, 0.16, 16.8], [-3.35, 3.63, 16.8], [-0.96, 4.3, 17.3], [-3.84, 0.83, 17.3], [-2.4, 0.43, 18.3], [-2.4, 3.89, 18.3], [-1.91, 2.16, 18.3], [-2.88, 5.62, 18.3], [-3.84, 3.48, 19.29], [-0.96, 0.02, 19.29], [-3.35, 0.69, 19.8], [-1.44, 4.15, 19.8], [0.0, 3.75, 20.79], [0.0, 0.29, 20.79], [-4.31, 5.48, 20.79], [-0.48, 2.02, 20.79], [-1.47, 6.79, 21.72], [-3.34, 3.34, 21.76], [-0.95, 4.03, 22.3], [-3.84, 0.55, 22.3], [-2.35, 0.14, 23.26], [-2.41, 3.61, 23.26], [-1.9, 1.88, 23.22], [-2.88, 5.35, 23.28], [-3.86, 3.31, 24.24], [-0.87, 6.59, 24.12], [-3.26, 0.52, 24.78], [-1.46, 3.76, 24.77], [-0.06, 3.27, 25.68], [-4.7, 0.22, 25.72], [-4.37, 5.43, 25.73], [-0.5, 1.54, 25.74], [-1.59, 6.09, 26.46], [-3.18, 3.65, 26.68], [-6.47, 4.71, 6.9], [-7.95, 1.26, 6.92], [-7.24, 1.04, 8.39], [-7.15, 4.5, 8.38], [-6.69, 2.76, 8.49], [-7.68, 6.22, 8.49], [-8.67, 4.08, 9.25], [-5.72, 0.62, 9.25], [-8.19, 1.33, 9.86], [-6.2, 4.8, 9.85], [-4.77, 4.33, 10.81], [-4.82, 0.87, 10.81], [-9.09, 6.07, 10.83], [-5.3, 2.61, 10.84], [-6.27, 0.45, 11.78], [-8.12, 3.91, 11.78], [-5.73, 4.59, 12.33], [-8.66, 1.13, 12.33], [-7.19, 0.71, 13.31], [-7.19, 4.18, 13.31], [-6.71, 2.44, 13.31], [-7.68, 5.91, 13.31], [-8.63, 3.77, 14.3], [-5.75, 0.31, 14.3], [-8.15, 0.98, 14.81], [-6.24, 4.44, 14.81], [-4.8, 4.03, 15.8], [-4.8, 0.57, 15.8], [-9.11, 5.76, 15.8], [-5.28, 2.3, 15.8], [-6.24, 0.16, 16.8], [-8.15, 3.63, 16.8], [-5.75, 4.3, 17.3], [-8.63, 0.83, 17.3], [-7.19, 0.43, 18.3], [-7.19, 3.89, 18.3], [-6.71, 2.16, 18.3], [-7.68, 5.62, 18.3], [-8.63, 3.48, 19.29], [-5.75, 0.02, 19.29], [-8.15, 0.69, 19.8], [-6.24, 4.15, 19.8], [-4.8, 3.75, 20.79], [-4.8, 0.29, 20.79], [-9.11, 5.48, 20.79], [-5.28, 2.02, 20.79], [-6.23, 6.8, 21.84], [-8.16, 3.34, 21.82], [-5.74, 4.01, 22.3], [-8.65, 0.55, 22.31], [-7.24, 0.14, 23.34], [-7.16, 3.59, 23.31], [-6.68, 1.87, 23.29], [-7.66, 5.31, 23.31], [-8.55, 2.99, 24.34], [-5.79, 6.81, 24.37], [-8.16, 0.28, 24.88], [-6.23, 3.91, 24.84], [-4.71, 3.68, 25.81], [-0.12, 6.63, 25.8], [-9.04, 4.94, 25.62], [-5.06, 1.93, 25.81], [-5.59, 0.08, 27.19], [-9.39, 3.17, 27.37], [-6.75, 2.41, 50.13], [-5.95, 0.15, 50.7], [-6.54, 6.21, 48.56], [-5.7, 3.99, 48.52], [-6.53, 2.73, 46.47], [-5.84, 0.31, 46.51], [-6.54, 6.21, 44.48], [-5.69, 4.0, 44.49], [-6.53, 2.75, 42.47], [-5.83, 0.34, 42.47], [-6.54, 6.21, 40.46], [-5.69, 4.0, 40.46], [-6.53, 2.75, 38.44], [-5.83, 0.34, 38.44], [-6.54, 6.21, 36.43], [-5.69, 4.0, 36.43], [-6.53, 2.75, 34.42], [-5.83, 0.34, 34.42], [-6.58, 6.18, 32.46], [-5.7, 3.96, 32.33], [-6.56, 2.7, 30.26], [-5.81, 0.32, 30.52], [-6.56, 6.08, 28.66], [-5.77, 3.92, 28.16], [-0.36, 4.72, 50.13], [-9.15, 2.46, 50.7], [-0.15, 1.59, 48.56], [-8.9, 6.29, 48.52], [-0.14, 5.04, 46.47], [-9.03, 2.62, 46.51], [-0.15, 1.6, 44.48], [-8.89, 6.31, 44.49], [-0.14, 5.06, 42.47], [-9.03, 2.65, 42.47], [-0.15, 1.6, 40.46], [-8.89, 6.31, 40.46], [-0.14, 5.06, 38.44], [-9.03, 2.65, 38.44], [-0.15, 1.6, 36.43], [-8.89, 6.31, 36.43], [-0.14, 5.06, 34.42], [-9.03, 2.65, 34.42], [-0.16, 1.61, 32.45], [-8.93, 6.32, 32.33], [-0.12, 5.22, 30.14], [-9.03, 2.81, 30.53], [-0.37, 1.63, 28.79], [-8.8, 6.61, 28.14], [-3.56, 0.11, 50.13], [-2.76, 4.76, 50.7], [-3.35, 3.9, 48.56], [-2.51, 1.68, 48.52], [-3.33, 0.42, 46.47], [-2.64, 4.92, 46.51], [-3.34, 3.91, 44.48], [-2.5, 1.69, 44.49], [-3.34, 0.44, 42.47], [-2.63, 4.96, 42.47], [-3.34, 3.91, 40.46], [-2.5, 1.69, 40.46], [-3.34, 0.44, 38.44], [-2.63, 4.96, 38.44], [-3.34, 3.91, 36.43], [-2.5, 1.69, 36.43], [-3.34, 0.44, 34.42], [-2.63, 4.96, 34.42], [-3.33, 3.88, 32.42], [-2.5, 1.66, 32.4], [-3.31, 0.37, 30.4], [-2.6, 4.89, 30.39], [-3.5, 3.52, 28.72], [-2.62, 1.41, 28.25]], "largest_force_eV_per_A": 0.079}, "notes_on_the_results": {"warnings": ["The joined cell has rearranged, moving an atom of F in AlF₃ by 1.4 Å, and another search could end elsewhere."]}, "run_times": ["structure search with the learned potential PET-MAD and D3 (200 atoms): 1,557 s on 16 vCPUs (AMD EPYC).", "r²SCAN+rVV10 potentials and edges of a bulk crystal in our DFT code, 2 runs (4 to 8 atoms): 5 to 9 s each on 16 vCPUs (AMD EPYC).", "HSE06 band edges of a bulk crystal in our DFT code, 2 runs (4 to 8 atoms): 8 to 10 s each on 16 vCPUs (AMD EPYC, Intel Xeon).", "r²SCAN+rVV10 relaxation of a slab in our DFT code, 7 runs (72 to 200 atoms): 59 to 560 s each on 16 vCPUs (AMD EPYC, Intel Xeon).", "r²SCAN+rVV10 single point of a slab in our DFT code, 7 runs (72 to 200 atoms): 30 to 187 s each on 16 vCPUs (AMD EPYC)."]}